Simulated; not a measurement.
{"title": "Diffusion of F through CuAl₂, as an interstitial", "series": ["F in intermetallic compounds, between the sites", "Light impurities in CuAl₂, between the sites"], "method": "Plane-wave PAW DFT in VASP 6.6.1, in a neutral periodic cell of the ideal crystal, of fixed size, with no spin–orbit coupling. The supercells have no spin, though PBEsol tested the guest's main structures for a moment. The learned potentials PET-MAD-S 1.6 and PET-OMat-S 1.0 proposed structures and shaped the optimiser's steps, and give none of the values. r²SCAN relaxed them with quicker settings: a coarse 2×2×2 k-mesh, a smearing of 0.2 eV, a cutoff of 400 eV, and softer PAW datasets, some with fewer semicore shells. Those also gave the guest's force constants, by central differences with the host held still. Its final energies are single points at 500 eV, with the recommended or harder datasets, on a 5×5×5 mesh in the coarse mesh's density (Harris's energy), extrapolated from a smearing of 0.1 eV to none. For those each structure was given any symmetry that it had within 0.1 Å, and stretched to those datasets' lattice, which was relaxed at 800 eV. r²SCAN+rVV10, PBEsol and RPBE gave single points at those structures on the coarse mesh, stretched to each one's own lattice (for r²SCAN+rVV10 only to first order, by the pressure), and take r²SCAN's correction for the mesh and its force constants. Each relaxed its own gases and elements.", "search": "Between them the potentials found 13 forms and tried 36 paths. r²SCAN's runs on those that could matter numbered 6 for single points, 1 for relaxations and 2 for searches for saddles. Each new saddle that converged was followed down to its ends. Twenty random cases were searched again, harder and from another seed but with the same potentials. They gave no path that was over 0.02 eV (1%) lower. The guest may push out a host atom that stays near, but the crystal has no other defect. In a real film, grain boundaries are often much faster than the lattice.", "definitions": "A migration barrier is the highest saddle of the lowest path found on which the guest can travel without end in those directions, over its lowest form. Directions are on the conventional cell's three axes. The diffusivity is a lone interstitial's, from harmonic transition-state theory for each hop found, summed over the crystal's network of them. It counts only the guest's own vibrations, and leaves out the host's, tunnelling, recrossing, expansion, melting and changes of phase. The theory fails where a barrier is under a few kT, and an error of 0.1 eV is 0.75 decades at 400 °C. The activation energy and D₀ are those of the tangent to ln D against 1/kT. The permeability is the interstitials' steady flux times a film's thickness, with 1 bar of each named gas on one side and no guest on the other. It assumes a dilute solution, surfaces in equilibrium with the gases, and that no compound of the guest forms, so under a reactive gas it's only a coefficient, to be scaled down to the guest's real activity. A relaxation volume is the defect's swelling of the crystal at a fixed shape: the rise in the cell's pressure times its volume, over the bulk modulus for an even scaling of the perfect crystal. A free crystal's can differ much where the crystal is anisotropic or its atoms shift under pressure, and a small one even in sign. The strain energy is roughly what the even swelling would release, and hasn't been taken off.", "known_errors": "We found no sound measurement for this sort of guest and host, so these values are unchecked. In tests, a still finer mesh moved barriers by up to 0.04 eV (3%) in eight cases, harder datasets at 600 eV by up to 0.01 eV (1%) in six, and a self-consistent density by as much in five. The fine mesh's own correction can be 0.2 eV (about 10%), so the path that the coarse one chose may not be quite the lowest. The cell's size wasn't tested. Relaxation volumes come from the coarse mesh, and were up to 12% off for five interstitials, and probably about 20% for copper's vacancy, though one doubtful test gave 50%. A hop that seemed to lie well under the highest had only one single point, which can miss its top.", "host": {"name": "CuAl₂", "structure": "the θ phase", "space_group": "I4/mcm (140)", "r²SCAN lattice constants, Å": [5.994, 5.994, 4.793], "r²SCAN bulk modulus, under a uniform stretch with no relaxation, GPa": 113, "supercell": "96 sites, about 12 Å or more from their images", "formation energy, eV per atom": {"r²SCAN": -0.16, "r²SCAN+rVV10": -0.15, "PBEsol": -0.17, "RPBE": -0.15}, "r²SCAN mean Bader charges, e": {"Cu": -2.06, "Al": 1.03}}, "traps": "In r²SCAN, the Al vacancy binds this guest by 0.70 eV. Such traps lower the effective diffusivity, but not the steady permeation by interstitials.", "values": {"migration barrier along [0 0 1], eV": {"static": {"r²SCAN": 0.28, "r²SCAN+rVV10": 0.28, "PBEsol": 0.28, "RPBE": 0.31}, "with zero-point energies": {"r²SCAN": 0.25, "r²SCAN+rVV10": 0.24, "PBEsol": 0.24, "RPBE": 0.27}}, "migration barrier in all three dimensions, eV": {"static": {"r²SCAN": 1.4, "r²SCAN+rVV10": 1.41, "PBEsol": 1.27, "RPBE": 1.18}, "with zero-point energies": {"r²SCAN": 1.38, "r²SCAN+rVV10": 1.39, "PBEsol": 1.24, "RPBE": 1.16}}, "agreement": "r²SCAN, r²SCAN+rVV10, PBEsol and RPBE put the lowest static barrier from 0.28 to 0.31 eV, a spread of 11% of r²SCAN's value.", "diffusivity in the fastest direction": {"direction, in r²SCAN at 400 °C": "along [0 0 1]", "log₁₀ D, with D in m²/s": {"100 °C": {"r²SCAN": -9.8, "r²SCAN+rVV10": -9.8, "PBEsol": -9.8, "RPBE": -10.2}, "400 °C": {"r²SCAN": -8.2, "r²SCAN+rVV10": -8.2, "PBEsol": -8.2, "RPBE": -8.4}, "800 °C": {"r²SCAN": -7.4, "r²SCAN+rVV10": -7.4, "PBEsol": -7.4, "RPBE": -7.5}}, "activation energy at 400 °C, eV": {"r²SCAN": 0.27, "r²SCAN+rVV10": 0.27, "PBEsol": 0.27, "RPBE": 0.3}, "log₁₀ D₀ at 400 °C, with D₀ in m²/s": {"r²SCAN": -6.1, "r²SCAN+rVV10": -6.1, "PBEsol": -6.1, "RPBE": -6.1}}, "diffusivity in the slowest direction": {"direction, in r²SCAN at 400 °C": "within the (0 0 1) plane", "log₁₀ D, with D in m²/s": {"100 °C": {"r²SCAN": -25.0, "r²SCAN+rVV10": -25.1, "PBEsol": -23.1, "RPBE": -22.0}, "400 °C": {"r²SCAN": -16.6, "r²SCAN+rVV10": -16.6, "PBEsol": -15.5, "RPBE": -14.9}, "800 °C": {"r²SCAN": -12.7, "r²SCAN+rVV10": -12.7, "PBEsol": -12.0, "RPBE": -11.6}}, "activation energy at 400 °C, eV": {"r²SCAN": 1.4, "r²SCAN+rVV10": 1.41, "PBEsol": 1.26, "RPBE": 1.18}, "log₁₀ D₀ at 400 °C, with D₀ in m²/s": {"r²SCAN": -6.1, "r²SCAN+rVV10": -6.1, "PBEsol": -6.1, "RPBE": -6.1}}, "log₁₀ of the permeability in the fastest direction, in atoms m⁻¹ s⁻¹": {"under F₂": {"100 °C": {"r²SCAN": 56.9, "r²SCAN+rVV10": 57.7, "PBEsol": 53.0, "RPBE": 49.7}, "400 °C": {"r²SCAN": 39.6, "r²SCAN+rVV10": 40.0, "PBEsol": 37.5, "RPBE": 35.6}, "800 °C": {"r²SCAN": 31.7, "r²SCAN+rVV10": 32.0, "PBEsol": 30.3, "RPBE": 29.2}}, "under HF and H₂": {"100 °C": {"r²SCAN": 19.5, "r²SCAN+rVV10": 20.3, "PBEsol": 15.9, "RPBE": 14.0}, "400 °C": {"r²SCAN": 18.7, "r²SCAN+rVV10": 19.2, "PBEsol": 16.8, "RPBE": 15.7}, "800 °C": {"r²SCAN": 18.5, "r²SCAN+rVV10": 18.8, "PBEsol": 17.2, "RPBE": 16.6}}}}, "the lowest form, in r²SCAN": {"form": "The guest lies 1.35 Å from the nearest site, which is one of Al.", "guest's nearest atoms' distances, Å": {"Al": [1.77, 1.77]}, "guest's Bader charge, e": -1.02, "guest's Bader volume, Å³": 10.7, "quanta of the guest's vibrations, meV": [22, 26, 71], "relaxation volume, Å³": 11.6, "strain energy of the fixed cell, eV": 0.03, "atoms around the guest (x y z from it, Å)": "Al -1.25 -1.25 0.00; Al 1.25 1.25 0.00; Al 0.98 -0.98 2.51; Al -0.98 0.98 2.51; Al -0.98 0.98 -2.51; Al 0.98 -0.98 -2.51; Al 2.08 -2.08 0.00; Al -2.08 2.08 0.00; Cu 3.00 -0.02 -1.21; Cu -3.00 0.02 -1.21; Cu -0.02 3.00 -1.21; Cu 0.02 -3.00 -1.21; Cu 3.00 -0.02 1.21; Cu -3.00 0.02 1.21; Cu -0.02 3.00 1.21; Cu 0.02 -3.00 1.21"}, "the highest saddle for travel along [0 0 1], in r²SCAN": {"on a hop in which": "the guest moves 2.4 Å", "form": "The guest lies 1.81 Å from the nearest site, which is one of Al.", "guest's nearest atoms' distances, Å": {"Al": [2.1, 2.1, 2.1, 2.1]}, "guest's Bader charge, e": -1.07, "guest's Bader volume, Å³": 11.6, "quanta of the guest's vibrations across the path, meV": [27, 27], "relaxation volume, Å³": 10.3, "strain energy of the fixed cell, eV": 0.03, "atoms around the guest (x y z from it, Å)": "Al 1.21 -1.21 1.21; Al -1.21 1.21 1.21; Al -1.21 -1.21 -1.21; Al 1.21 1.21 -1.21; Cu 3.05 0.00 0.00; Cu -3.05 0.00 0.00; Cu 0.00 3.05 0.00; Cu 0.00 -3.05 0.00; Al 2.12 2.12 1.24; Al -2.12 -2.12 1.24; Al 2.12 -2.12 -1.24; Al -2.12 2.12 -1.24"}, "the highest saddle for travel in all three dimensions, in r²SCAN": {"on a hop in which": "the guest moves 2.44 Å", "form": "The guest lies 1.42 Å from the nearest site, which is one of Al.", "guest's nearest atoms' distances, Å": {"Al": [1.81, 1.95]}, "guest's Bader charge, e": -1.04, "guest's Bader volume, Å³": 10.8, "quanta of the guest's vibrations across the path, meV": [22, 47], "relaxation volume, Å³": 14.4, "strain energy of the fixed cell, eV": 0.05, "atoms around the guest (x y z from it, Å)": "Al 0.18 -0.18 1.80; Al -1.12 1.12 -1.13; Cu -2.19 -1.13 0.22; Cu 1.13 2.19 0.22; Al -0.20 -2.25 -1.07; Al 2.25 0.20 -1.07; Cu -2.01 -1.02 -2.19; Cu 1.02 2.01 -2.19; Al 2.05 -2.05 1.48; Al 0.06 -0.06 -3.36; Al -2.95 1.03 1.40; Al -1.03 2.95 1.40; Cu 1.01 1.99 2.61; Cu -1.99 -1.01 2.61"}, "path": {"about": "These hops can be repeated without end, with any steps between forms that differ by under 0.35 Å, which are taken to have no barrier and aren't listed. Energies here are r²SCAN's with the quicker settings, which can be 0.1 eV or more off, over form A, which is the lowest. A form with no energy wasn't fully relaxed in DFT, and its shape may be a learned potential's.", "forms": {"A": {"energy, eV": 0.0, "form": "The guest lies 1.35 Å from the nearest site, which is one of Al.", "guest's nearest atoms' distances, Å": {"Al": [1.77, 1.77]}}}, "hops": [{"from": "A", "to": "A", "in which": "the guest moves 2.4 Å", "top, eV": 0.3}]}, "run_times": ["a perfect crystal, relaxed in r²SCAN in VASP, 4 runs (1 to 6 atoms): 50 to 1,471 s each on 32 vCPUs (AMD EPYC, Intel Xeon).", "a perfect crystal, relaxed in PBEsol in VASP, 3 runs (1 to 6 atoms): 27 to 657 s each on 32 vCPUs (AMD EPYC).", "a perfect crystal, relaxed in RPBE in VASP, 3 runs (1 to 6 atoms): 27 to 984 s each on 32 vCPUs (AMD EPYC, Intel Xeon).", "a perfect crystal, relaxed in r²SCAN+rVV10 in VASP, 3 runs (1 to 6 atoms): 52 to 1,586 s each on 32 vCPUs (AMD EPYC, Intel Xeon).", "a reference gas, relaxed in r²SCAN in VASP, with its vibrations, 3 runs (2 atoms): 197 to 355 s each on 16 vCPUs (AMD EPYC, Intel Xeon).", "a reference gas, relaxed in PBEsol in VASP, with its vibrations, 3 runs (2 atoms): 142 to 195 s each on 16 vCPUs (AMD EPYC, Intel Xeon).", "a reference gas, relaxed in RPBE in VASP, with its vibrations, 3 runs (2 atoms): 90 to 153 s each on 16 vCPUs (AMD EPYC).", "a reference gas, relaxed in r²SCAN+rVV10 in VASP, with its vibrations, 3 runs (2 atoms): 550 to 829 s each on 16 vCPUs (AMD EPYC).", "single points in r²SCAN and r²SCAN+rVV10 in VASP, with Bader charges by critic2, and r²SCAN's levels on the fine mesh, 4 runs (96 to 97 atoms): 1,627 to 2,635 s each on 32 vCPUs (AMD EPYC, Intel Xeon).", "a PBEsol single point in VASP, on the coarse mesh, 4 runs (96 to 97 atoms): 329 to 564 s each on 16 vCPUs (AMD EPYC).", "a RPBE single point in VASP, on the coarse mesh, 4 runs (96 to 97 atoms): 450 to 706 s each on 16 vCPUs (AMD EPYC, Intel Xeon).", "a search for forms and paths with the learned potential PET-MAD-S 1.6, which only proposes structures (97 atoms): 537 s on 8 vCPUs (AMD EPYC).", "a search for forms and paths with the learned potential PET-OMat-S 1.0, which only proposes structures (97 atoms): 279 s on 8 vCPUs (AMD EPYC).", "the choice of the next runs, with any further paths from the learned potential PET-MAD-S 1.6, 3 runs: 2 s each on 4 vCPUs (AMD EPYC).", "a r²SCAN single point in VASP, to screen a proposed structure, 6 runs (97 atoms): 299 to 378 s each on 16 vCPUs (AMD EPYC, Intel Xeon).", "a r²SCAN relaxation in VASP, with the guest's force constants (97 atoms): 2,609 s on 32 vCPUs (AMD EPYC).", "a r²SCAN search for a saddle in VASP, with the guest's force constants and a descent to its ends, 2 runs (97 atoms): 3,280 to 5,215 s each on 32 vCPUs (AMD EPYC).", "PBEsol single points in VASP, with and without spin, 2 runs (97 atoms): 819 to 901 s each on 16 vCPUs (AMD EPYC)."]}